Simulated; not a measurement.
{"subject": "a clean grain boundary", "material": "TiC (rock salt)", "boundary": "Σ11 (113)[1-10] symmetric tilt boundary", "method": "Plane-wave PAW DFT in our DFT code, at 0 K, without vibrations or spin–orbit coupling. The cell is a periodic bicrystal of 40 atoms, with two equivalent boundaries about 13 Å apart. r²SCAN relaxed its atoms (to 0.01 eV/Å, from a shaken start in place of the program's test for saddles) and its third vector, with the other two held at r²SCAN's bulk lattice. The boundary's energy is the bicrystal's excess over the perfect crystal, on the same k-points in the plane. The work of separation is the energy to part one boundary into two faces in the same repeat, so it has no plastic work and no larger reconstruction. The faces are as the cut leaves them, and may keep part of the boundary. r²SCAN relaxed the faces on a coarser mesh, and their energy is on the bicrystal's. The values in PBEsol and RPBE are single points on r²SCAN's structures, scaled evenly to each method's own bulk volume. The bicrystal's mesh has 210 k-points, a Gaussian smearing of 0.15 eV is extrapolated to none, and the smooth cutoff's middle is 450 eV in r²SCAN, 450 eV in PBEsol and 450 eV in RPBE. The search for lower electronic states was on for these energies.", "search": "Potentials only proposed the structures. 669 trials, many with annealing, varied the grains' slide and the boundary's number of atoms, in repeats of up to 3 coincidence cells, at the crystal's own composition. Most ran on the learned potential NEP89, and the learned potential PET-MAD ranked the best. The first two searches, which were independent, ended on the same energy. No other form came close on the potential, and r²SCAN relaxed this one. The cut is the weakest that the potential found among 19 flat and wavy ones.", "lab_check": "Our energies of conducting compounds' boundaries have no lab check, as we found no usable measurement.", "our_tests": "These are of samples from all our crystals. Of 62 boundaries searched again, about three times as long and from other seeds, 4 fell by 3 to 5% in energy and no other by over 1%. In 30, grains 1.7 times as thick changed the energy by 1.3% on average (at most 6.5%), and the excess volume by 0.03 Å (10% of its mean). Relaxing 13 again, with no symmetry and the program's own tolerances and test for saddles, left 12 within 0.5%, while one grain of the other transformed. On six, VASP's r²SCAN was within 3% of our DFT code's in the work of separation, and in the energy within 4%, or 0.003 J/m² for a twin of 0.02.", "doubts": ["Its work of separation is an upper bound, as a larger repeat or a further search may find a weaker cut."], "geometry": {"relation": "The upper grain is the lower one turned by 180° about the boundary's normal.", "disorientation_deg": 50.5, "lower_grain's_directions": {"x": "[1-10]", "y": "[33-2]"}, "r²SCAN_lattice_constants_A": [4.328, 4.328, 4.328], "in_series": ["symmetric tilt about [1-10], at 50.5° (the tilt angle, which is 0° on (001))", "symmetric tilt about [11-2], at 63.0° (the tilt angle, which is 0° on (1-10))", "the misorientation of the (113) twin, on other planes through [1-10], at 0.0° (the plane's inclination to (113))"]}, "boundary_energy_J_m2": {"r²SCAN": 1.408, "PBEsol": 1.311, "RPBE": 1.155}, "work_of_separation_J_m2": {"r²SCAN": 4.84, "PBEsol": 5.11, "RPBE": 3.99}, "agreement": "The methods agree on the sign of the boundary's energy, and span 18% of r²SCAN's value. The methods agree on the sign of the work of separation, and span 23% of r²SCAN's value.", "r²SCAN_form": {"about": "A bond joins unlike atoms within 2.7 Å, so any between like atoms go uncounted. An atom is disturbed if its nearest shells, of twelve or more atoms, lie, as a root mean square, over a tenth of the shortest bond from their places in either grain. A hole's radius is the distance from its middle to the nearest nucleus. Counts are for one boundary.", "excess_volume_A3_per_A2": 0.15, "repeat_in_coincidence_cells": 1, "repeat's_area_A2": 15.5, "the_boundary's_plane_is": "no mirror or glide plane", "disturbed_atoms_per_nm2": 45.1, "net_bonds_missing_per_nm2": 6.4, "bonds_cut_in_separation_per_nm2": 19.3, "shortest_distances_A": {"bicrystal": {"C–C": 1.4, "C–Ti": 2.04, "Ti–Ti": 2.96}, "bulk": {"C–C": 3.06, "C–Ti": 2.16, "Ti–Ti": 3.06}}, "roomiest_hole's_radius_A": {"bicrystal": 1.92, "bulk": 1.87}}, "r²SCAN_sites": {"about": "The 9 most disturbed of the boundary's unlike sites, and then the bulk's.", "columns": ["element", "height_over_the_boundary_A", "in_each_repeat", "bonds", "shortest_bond_A", "mean_bond_A", "voronoi_volume_A3", "bader_charge_e"], "rows": [["Ti", 0.1, 1, 6, 2.1, 2.29, 12.3, 1.49], ["C", 0.59, 1, 6, 2.2, 2.43, 10.6, -1.18], ["C", -0.56, 1, 5, 2.1, 2.14, 8.1, -1.3], ["Ti", 1.75, 1, 5, 2.04, 2.13, 11.1, 1.6], ["Ti", -1.24, 1, 7, 2.09, 2.24, 10.7, 1.65], ["C", 2.23, 1, 6, 2.11, 2.16, 10.2, -1.93], ["C", -1.76, 1, 6, 2.1, 2.16, 10.0, -1.86], ["Ti", 2.98, 1, 5, 2.07, 2.14, 11.0, 1.76], ["C", 3.54, 1, 6, 2.04, 2.16, 10.0, -1.85], ["Ti", "bulk", null, 6, 2.16, 2.16, 10.1, 1.79], ["C", "bulk", null, 6, 2.16, 2.16, 10.1, -1.79]]}, "r²SCAN_structure": {"about": "The relaxed bicrystal, in Cartesian Å. One boundary lies at z = 13.20, and the other at about 0.", "cell": [[3.06, 0.0, 0.0], [1.53, 5.075, 0.0], [0.0, 0.0, 26.399]], "atoms": ["Ti 3.83 3.78 0.10", "C 0.77 0.77 0.59", "Ti 2.30 1.85 1.75", "C 3.83 3.21 2.23", "Ti 2.30 4.55 2.98", "C 2.30 0.88 3.54", "Ti 0.77 2.27 4.26", "C 2.30 3.67 4.85", "Ti 3.83 5.04 5.56", "C 0.77 1.36 6.17", "Ti 2.30 2.74 6.84", "C 3.83 4.12 7.48", "Ti 0.77 0.44 8.14", "C 2.30 1.82 8.78", "Ti 3.83 3.20 9.41", "C 2.30 4.58 10.08", "Ti 2.30 0.90 10.72", "C 0.77 2.29 11.44", "Ti 2.30 3.67 11.96", "C 2.30 0.03 12.64", "Ti 0.77 1.30 13.30", "C 3.83 4.31 13.79", "Ti 2.30 3.22 14.95", "C 0.77 1.86 15.43", "Ti 2.30 0.53 16.18", "C 2.30 4.20 16.74", "Ti 3.83 2.81 17.46", "C 2.30 1.40 18.05", "Ti 0.77 0.03 18.76", "C 3.83 3.72 19.37", "Ti 2.30 2.33 20.04", "C 0.77 0.95 20.68", "Ti 3.83 4.63 21.34", "C 2.30 3.25 21.98", "Ti 0.77 1.87 22.61", "C 2.30 0.49 23.28", "Ti 2.30 4.18 23.92", "C 3.83 2.78 24.64", "Ti 2.30 1.41 25.16", "C 2.30 5.05 25.84"]}, "notes_on_the_results": {"doubts": ["In r²SCAN, PBEsol and RPBE the cleaved cell is spin-polarised."]}, "run_times": ["search for the boundary's low forms, on the learned potential NEP89 (in LAMMPS) and the learned potential PET-MAD, 2 runs: 328 to 335 s each on 16 vCPUs (AMD EPYC).", "r²SCAN relaxation of the bulk, in our DFT code (2 atoms): 14 s on 16 vCPUs (AMD EPYC).", "r²SCAN relaxation of one form of the boundary, with single points of it and of the perfect crystal, in our DFT code (40 atoms): 80 s on 16 vCPUs (AMD EPYC).", "r²SCAN single points of the bicrystal and the perfect crystal, in our DFT code (20 atoms): 425 s on 16 vCPUs (AMD EPYC).", "search for the weakest cut, on the learned potential PET-MAD (40 atoms): 57 s on 16 vCPUs (AMD EPYC).", "r²SCAN relaxation and single point of the cleaved cell, in our DFT code (40 atoms): 531 s on 16 vCPUs (AMD EPYC).", "PBEsol relaxation of the bulk, in our DFT code (2 atoms): 14 s on 16 vCPUs (AMD EPYC).", "PBEsol single points of the bicrystal and the perfect crystal, in our DFT code (20 atoms): 157 s on 16 vCPUs (AMD EPYC).", "PBEsol single point of the cleaved cell, in our DFT code (40 atoms): 118 s on 16 vCPUs (AMD EPYC).", "RPBE relaxation of the bulk, in our DFT code (2 atoms): 12 s on 16 vCPUs (AMD EPYC).", "RPBE single points of the bicrystal and the perfect crystal, in our DFT code (20 atoms): 176 s on 16 vCPUs (AMD EPYC).", "RPBE single point of the cleaved cell, in our DFT code (40 atoms): 132 s on 16 vCPUs (AMD EPYC)."]}